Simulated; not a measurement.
{"series": "Local modes of Al_Zr–H_i in monoclinic ZrO₂, by charge", "what_changes": "the charge", "about": "These values are gathered from the members' own records, and the series may have further members that aren't given here. A pair of members is compared in the methods that have both. The methods disagree on it if two put it in opposite orders, each by more than any stated margin, and it's otherwise too close to tell if one is within that margin. Signs are counted likewise. A percentage is null where the mean size is within the margin. Agreement between methods doesn't show that they're right.", "quantities": [{"quantity": "the harmonic wavenumber of the highest local vibrational mode of the defect's light atoms and their neighbours, in cm⁻¹", "methods_and_checks": ["Plane-wave PAW DFT in VASP, by finite displacements, in cells of 64 to 224 sites. Each method relaxes the defect itself, on one fixed lattice. A mode counts as local only outside the host's phonon bands, so a defect with none may still vibrate faster than one whose mode lies in a gap between them. Another method's value is for the mode that is highest in r²SCAN, though it may not be that method's own highest. It's r²SCAN's value times their ratio, which may be from a smaller cell or fewer k-points. A small v is a vacancy. For modes of H, r²SCAN passed a check against 43 measured lines, mostly stretches, in Si, Ge, III–V and II–VI compounds and oxides. Taking the anharmonic fundamental where one is given, it was 3.3% off on average and 12% at worst, and its changes between defects in one host were 15% off, with the right sign in all 61 that were over 3%. Ten of those stretches have only a harmonic value, which was 5% too high on average. With the same anharmonic shifts, HSE06 was about 4% off (mostly too high), PBEsol 6% (mostly too low) and RPBE 3%."], "members": [{"member": "-2", "note": "In r²SCAN it lies 84% above the host's phonon bands. The light atom with the largest share is H (98%), which is nearest to Zr at 1.96 Å and O at 2.13 Å.", "r²SCAN": 1486.0, "PBEsol": 1447.0, "RPBE": 1470.0}, {"member": "0", "note": "In r²SCAN it lies 352% above the host's phonon bands. The light atom with the largest share is H (94%), which is nearest to O at 0.97 Å.", "r²SCAN": 3644.0, "HSE06": 3721.0, "PBEsol": 3474.0, "RPBE": 3552.0}], "agreement": {"margin": 10.0, "all methods": {"on_each_member's_sign": {"agree": 2, "disagree": 0}, "on_each_pair's_order": {"agree": 1, "disagree": 0}}, "PBEsol against r²SCAN": {"on_each_member's_sign": {"agree": 2, "disagree": 0}, "on_each_pair's_order": {"agree": 1, "disagree": 0}, "mean_difference": -104.0, "mean_absolute_difference_as_percent_of_the_mean_size": 4.1, "mean_absolute_difference_in_changes_between_members_as_percent_of_their_mean_size": 6.1}, "RPBE against r²SCAN": {"on_each_member's_sign": {"agree": 2, "disagree": 0}, "on_each_pair's_order": {"agree": 1, "disagree": 0}, "mean_difference": -54.0, "mean_absolute_difference_as_percent_of_the_mean_size": 2.1, "mean_absolute_difference_in_changes_between_members_as_percent_of_their_mean_size": 3.5}}}]}